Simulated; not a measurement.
{"formula": "LiZr2N3", "space_group": "Immm", "property": "band gap", "method": {"name": "HSE06, without phonons or spin–orbit coupling, but for the values that name the coupling", "program": "dft", "known_error": "In our tests on 150 semiconductors to which it gave 1 to 4 eV, HSE06 missed the measured gap by 0.3 eV on average, and was up to about 1 eV too narrow in ionic ones."}, "notes": ["Coordinates of k are in the reciprocal axes of the conventional cell."], "structure": {"cell": {"a": 3.249, "b": 4.366, "c": 9.905}, "sites": [["Li", "2a", 0, 0, 0], ["Zr", "4i", 0, 0, 0.3388], ["N", "2d", 0.5, 0, 0.5], ["N", "4j", 0.5, 0, 0.1904]], "relaxed_in": "r²SCAN", "starting_structure": "a guess, made by putting other elements into another crystal's structure, and relaxing or resizing it with learned potentials"}, "values": {"band_gap_eV": 1.6, "gap_type": "indirect", "valence_top_at": "Γ", "conduction_bottom_at": "zone-boundary point k = (0, 0, 1)", "least_direct_gap_eV": 1.71, "least_direct_gap_at": "zone-boundary point k = (0, 0, 1)", "band_gap_with_spin_orbit_eV": 1.6}, "ground_state": {"method": "r²SCAN", "program": "dft", "energy_above_hull_meV_per_atom": 0, "band_gap_eV": 1.03, "magnetic_order": "none"}, "notes_on_the_results": {"notes": ["Spin–orbit coupling doesn't change the gap in r²SCAN on this structure, and so is taken not to change HSE06's."]}, "run_times": {"this_property": ["HSE06 single point with band energies (6 atoms, 243 k-points, bands at 2 k-points): 7 s on 16 vCPUs (AMD EPYC).", "r²SCAN+SOC single point with band energies (6 atoms, 144 k-points, with a search for the band edges over many further k-points): 9 s on 16 vCPUs (AMD EPYC).", "Together these used 4.3 vCPU-minutes.", "Of these, the runs added for a study of the band edges with spin–orbit coupling (methods run: r²SCAN+SOC) used 2.4 vCPU-minutes.", "A calculation may also rest on runs that weren't added for it."]}}